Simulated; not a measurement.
{"formula": "Ba4BiSbO8", "space_group": "Cmmm", "property": "Bader charges", "method": {"name": "r²SCAN, with Bader's analysis of the density", "program": "our DFT code", "known_error": "In our tests on over 100 crystals, our DFT code's and VASP's mean charges of an element differed by 0.01 e in the median, and by about 0.3 e at most, in perchlorates, where our DFT code's match a calculation with all the electrons."}, "notes": ["A Bader charge is not an oxidation state: in a salt it's usually smaller, and in an alloy it also counts how the atoms share the space.", "Our own script averages the atoms' charges, and gives any maximum of the density on a bond between two like atoms of a non-metal or metalloid to those atoms.", "The values leave out spin–orbit coupling.", "The remaining notes are on the crystal's structure and ground state.", "With spin–orbit coupling a gap in r²SCAN is usually too narrow, so it needn't be nearer the real one than the gap without."], "structure": {"cell": {"a": 6.031, "b": 13.495, "c": 6.089}, "sites": [["Ba", "4i", 0, 0.355, 0], ["Ba", "4j", 0, 0.1482, 0.5], ["Bi", "2a", 0, 0, 0], ["Sb", "2c", 0.5, 0, 0.5], ["O", "4i", 0, 0.1721, 0], ["O", "4j", 0, 0.3488, 0.5], ["O", "8o", 0.2647, 0, 0.2723]], "relaxed_in": "r²SCAN", "starting_structure": "a guess, made by putting other elements into another crystal's structure, and relaxing or resizing it with learned potentials"}, "values": {"mean_charges_e": {"Ba": 1.55, "Bi": 1.93, "Sb": 2.97, "O": -1.39}, "mean_basin_volumes_Å3": {"Ba": 24.9, "Bi": 15.9, "Sb": 9.0, "O": 15.4}}, "ground_state": {"method": "r²SCAN", "program": "our DFT code", "energy_above_hull_meV_per_atom": 5, "magnetic_order": "none"}, "notes_on_the_results": {"notes": ["The remaining notes are on the crystal's structure and ground state.", "Without spin–orbit coupling, a wide gap in r²SCAN of an oxide of Bi is typically within about 10% of the measured edge of absorption."]}, "run_times": {"this_property": ["Our DFT code, r²SCAN single point with Bader charges (14 atoms, 144 k-points): 23 s on 4 vCPUs (AMD EPYC)."]}}